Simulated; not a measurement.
{"property": "nucleation of a metal on a surface: a small cluster, flat against heaped", "metal": "Sb", "atoms": 4, "substrate": "TiN(111), with a full layer of F in the places of the next N", "series": ["Sb clusters on TiN(111), with a full layer of F in the places of the next N, by the number of atoms", "Clusters of 4 atoms on TiN(111), with a full layer of F in the places of the next N, by the metal", "Clusters of 4 Sb atoms, by the substrate"], "slab": "The slab was cut from the bulk crystal, with 7 atomic layers, of which 4 are Ti. The lowest 3 are held at the bulk's places. A held layer of O covers its back. Its cell has 108 atoms. The full, ordered layer is an idealised ending.", "method": "Plane-wave PAW DFT, with a dipole correction, a 3×3 k-mesh and 0.15 eV of Gaussian smearing, from which the energies are extrapolated to none. r²SCAN+rVV10 (cutoff 570 eV) chose the structures. RPBE (510 eV) and PBEsol (510 eV) relaxed those again wherever they give a value, with no wider search. All are on r²SCAN+rVV10's lattice. In the DFT code each final energy had a search for lower electronic states with collinear spins, which doesn't try every magnetic order. There is no spin–orbit, zero-point or thermal term, and no vibrations were calculated. The free atom is in each method's lowest state, which needn't be the real atom's.", "search": "The learned potentials PET-MAD-S v1.6.0 and PET-OMat-S v1.0.0 (with D3) and a third one relaxed 450 random, grown and altered starts, and any that split or came within 4.3 Å of its periodic image was dropped. r²SCAN+rVV10 at 450 eV on a 2×2 k-mesh shifted off Γ began to relax 15 of their low structures, and went on with 11, of which 8 had the full settings. A potential also chose some of the relaxations' steps, but every structure here ends on DFT's own forces (at most 0.06 eV/Å, or 0.08 in the other relaxed methods).", "definitions": "A cluster is heaped if an atom sits on top of others, or stands over 1.2 Å above one and clearly further from the slab, so an upright one counts. Any other is called flat, and can be tilted, puckered or even three-dimensional. Either may be a saddle. One under which a bond of the slab has parted counts apart, as reacted. Reactions, alloying and defects weren't searched for. But for their difference, the energies are of the lower of flat and heaped, and a positive binding is a gain.", "known_errors": "This method missed our own marks against measurements. In r²SCAN+rVV10, dimers' binding on metals had a median error of 47% (0.09 eV; always guessing the measured median gives 34%), too strong in 6 of 14, with the right sign in 10 of 11 changes over 0.1 eV. Lone atoms' binding, nearly all on metals, had a median error of 26% (0.53 eV; always guessing the measured median gives 15%), too strong in 21 of 26, with the right sign in 48 of 62 changes over 0.1 eV. Whether the flat cluster of six is the lower gave the observed wetting in 50 of 59 pairs, and wrongly said 'wets' in 9 and 'does not wet' in 0, while guessing that metals alone are wetted gets 50. No nitride, silica or passivated face was among these. A search of twice the effort from another seed, on 25 random pairs of this sort, ended over 0.1 eV lower for 8 of 129 structures and as much higher for 1 (by at most 1.2 eV, or 11% of that one's binding against free atoms). It found 6 forms that the first hadn't, and missed 3. With a denser mesh (and a metal one layer thicker) or a wider sheet, the binding per atom of 12 clusters of four against free atoms moved by at most 0.09 eV (2%). Heaped less flat moved by at most 0.11 eV (10% of its mean size), but for one case whose new search missed the lowest heap, by 2.0 eV.", "doubts": ["Some of these results are doubtful; see the notes after them."], "energies_eV": {"heaped less flat, for the whole cluster (positive if flat is lower)": {"r²SCAN+rVV10": -1.69, "RPBE": -1.71, "PBEsol": -1.99}, "binding per atom, against lone adatoms": {"r²SCAN+rVV10": 2.23, "RPBE": 2.13, "PBEsol": 2.62}, "binding of the last atom, against a lone adatom": {"r²SCAN+rVV10": 3.77, "RPBE": 3.58, "PBEsol": 4.36}, "binding per atom, against free atoms": {"r²SCAN+rVV10": 2.38, "RPBE": 2.13, "PBEsol": 2.64}, "binding against two clusters, of 2 and 2 atoms": {"r²SCAN+rVV10": 3.32, "RPBE": 2.81, "PBEsol": 3.47}}, "agreement_on_the_sign": {"heaped less flat, for the whole cluster (positive if flat is lower)": "all 3 methods agree", "binding per atom, against lone adatoms": "all 3 methods agree"}, "changes_of_form": ["Of the flat structures that r²SCAN+rVV10 followed, 5 became heaped. So the one that is given may be barely stable, or a saddle."], "structures_in_r²SCAN+rVV10": {"surface_cell_ang": [[10.35, 0.0], [-5.17, 8.96]], "flat": {"shape": "planar", "raised_atoms": 0, "distances_between_neighbours_ang": [2.77, 2.77, 2.77, 2.77], "each_atom's_nearest_in_the_slab_ang": ["F 3.89", "F 3.50", "F 3.86", "F 3.52"], "heights_over_the_clean_slab's_highest_atom_but_H_ang": [3.76, 3.1, 3.72, 3.1], "largest_move_of_a_slab_atom_but_H_ang": 0.04, "bader_charge_e": 0.09, "atoms'_Hirshfeld_moments_muB": [0.6, -0.6, 0.6, -0.6], "moment_of_the_cell_muB": 0.0, "work_function_eV": 4.36, "binding_within_the_cluster_lifted_off_and_frozen_eV": 7.32, "binding_of_that_frozen_cluster_to_the_slab_eV": 0.53, "distance_to_its_periodic_image_ang": 6.5, "atoms_from_its_middle_ang": ["Sb 1.60 -1.03 0.34", "Sb -1.03 -1.60 -0.32", "Sb -1.61 1.03 0.30", "Sb 1.03 1.60 -0.32"], "nearest_slab_atoms_ang": ["F -2.58 -1.47 -3.46", "F 2.61 1.51 -3.46", "F 0.03 -2.96 -3.40", "F 0.01 3.02 -3.40", "F 0.02 0.01 -3.41", "F -2.59 1.51 -3.40", "F 2.59 -1.47 -3.40"]}, "heaped": {"shape": "three-dimensional", "raised_atoms": 1, "distances_between_neighbours_ang": [2.82, 2.82, 2.82, 2.82, 2.82, 2.82], "each_atom's_nearest_in_the_slab_ang": ["F 3.63", "F 3.63", "F 5.55", "F 3.63"], "heights_over_the_clean_slab's_highest_atom_but_H_ang": [3.19, 3.19, 5.5, 3.19], "largest_move_of_a_slab_atom_but_H_ang": 0.05, "bader_charge_e": 0.08, "atoms'_Hirshfeld_moments_muB": [0.0, 0.0, 0.0, 0.0], "moment_of_the_cell_muB": 0.0, "work_function_eV": 4.3, "binding_within_the_cluster_lifted_off_and_frozen_eV": 9.06, "binding_of_that_frozen_cluster_to_the_slab_eV": 0.48, "distance_to_its_periodic_image_ang": 8.0, "atoms_from_its_middle_ang": ["Sb -0.83 1.41 -0.58", "Sb -0.80 -1.42 -0.58", "Sb 0.00 0.00 1.73", "Sb 1.63 0.01 -0.58"], "nearest_slab_atoms_ang": ["F 0.00 0.00 -3.82", "F -2.58 1.50 -3.75", "F -0.01 -2.99 -3.75", "F 2.60 1.48 -3.76", "F -0.01 2.99 -3.75", "F 2.60 -1.49 -3.75", "F -2.58 -1.51 -3.75"]}}, "lone_adatom": {"binding_against_the_free_atom_eV": {"r²SCAN+rVV10": 0.15, "RPBE": 0.01, "PBEsol": 0.02}, "in_r²SCAN+rVV10": {"each_atom's_nearest_in_the_slab_ang": ["F 3.62"], "heights_over_the_clean_slab's_highest_atom_but_H_ang": [3.2], "largest_move_of_a_slab_atom_but_H_ang": 0.02, "bader_charge_e": 0.04, "atoms'_Hirshfeld_moments_muB": [2.9], "moment_of_the_cell_muB": 3.0, "work_function_eV": 4.3}}, "free_atom's_unpaired_electrons": {"r²SCAN+rVV10": 3.0, "RPBE": 3.0, "PBEsol": 3.0}, "clean_slab_in_r²SCAN+rVV10": {"work_function_eV": 4.28}, "other_runs": "Those of the lone adatom, the clean slab and the other references are in this pair's record of two atoms, and each smaller cluster's in its own.", "notes_on_the_results": {"doubts": ["With 1 Sb a reacted structure lies lower in r²SCAN+rVV10, so the intact ones that the energies use are only metastable."]}, "run_times": ["relaxations with a learned potential, and not DFT, 5 runs (112 atoms): 1 to 22 s each on one shared H100.", "search for a cluster's structures on the learned potential PET-MAD-S v1.6.0 (112 atoms): 793 s on 8 vCPUs (AMD EPYC).", "search for a cluster's structures on the learned potential PET-OMat-S v1.0.0 (112 atoms): 681 s on 8 vCPUs (AMD EPYC).", "r²SCAN+rVV10 points of a first look at a cluster, in the DFT code, 7 runs (112 atoms): 11 to 17 s each on one H100.", "r²SCAN+rVV10 points of a first look at a cluster (first steps chosen on PET-OMat-S v1.0.0, corrected to them), in the DFT code, 4 runs (112 atoms): 18 to 55 s each on one H100.", "r²SCAN+rVV10 points of a first look at a cluster (first steps chosen on PET-MAD-S v1.6.0, corrected to them), in the DFT code, 4 runs (112 atoms): 18 to 23 s each on one H100.", "r²SCAN+rVV10 points that relax a cluster (first steps chosen on PET-MAD-S v1.6.0, corrected to them), in the DFT code (112 atoms): 56 s on one H100.", "r²SCAN+rVV10 points that relax a cluster, with the search for lower states, in the DFT code, 8 runs (112 atoms): 48 to 203 s each on one H100.", "r²SCAN+rVV10 points that relax a cluster, with the search for lower states (first steps chosen on PET-MAD-S v1.6.0, corrected to them), in the DFT code (112 atoms): 360 s on one H100.", "r²SCAN+rVV10 points that relax a cluster (first steps chosen on PET-OMat-S v1.0.0, corrected to them), in the DFT code (112 atoms): 19 s on one H100.", "r²SCAN+rVV10 points that relax a cluster, with the search for lower states (first steps chosen on PET-OMat-S v1.0.0, corrected to them), in the DFT code (112 atoms): 144 s on one H100.", "RPBE points that relax a cluster, with the search for lower states, in the DFT code, 2 runs (112 atoms): 36 to 58 s each on one H100.", "PBEsol points that relax a cluster, with the search for lower states, in the DFT code, 2 runs (112 atoms): 34 to 52 s each on one H100.", "r²SCAN+rVV10 single points of a cluster lifted off its slab, with the search for lower states, in the DFT code, 2 runs (4 atoms): 10 s each on one H100."]}